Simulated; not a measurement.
{"property": "binding of a point defect to a dislocation", "host": "Ir", "host_structure": "fcc", "dislocation": "1/2⟨110⟩ 60° dislocation", "burgers_vector": "1/2⟨110⟩, 2.71 Å long", "line": "⟨110⟩", "glide_plane": "{111}", "defect": "Mg in place of Ir", "series": ["Substitutes for Ir, and its vacancy, at the 1/2⟨110⟩ 60° dislocation in Ir, by defect", "Mg in place of Ir at the dislocations of Ir, by dislocation", "Substitutional Mg at the 1/2⟨110⟩ 60° dislocation in fcc elements, by host"], "definition": "The defect's energy in the perfect crystal less that at its best place found at the core, each over the same cell without it, so that a positive value means attraction. The defect is defined by the atoms added and removed, and may take any shape.", "cell": "A periodic cell of 630 atoms, 8.1 Å long along the line, has two straight dislocations of opposite sign. Each lies 24 Å from the nearest other, and the cell was strained to cancel its mean normal stresses across the line, which leaves shear stresses of up to 2.5 GPa. Like dislocations repeat every 41 Å on a glide plane, which makes a split or spread core narrower than a lone one. One dislocation takes the defect.", "method": "Plane-wave PAW DFT in our DFT code, at 0 K, with no vibrations or spin–orbit coupling. Every run has a cutoff of 330 eV (the middle of its fade, and below the program's default for many elements), with our DFT code's larger frozen core for Ir, and Gaussian smearing of 0.25 eV. PBEsol relaxed the structures, at its own lattice. The values in r²SCAN and RPBE are single points on those, scaled to each one's own volume. Each supercell's energy follows our DFT code's search for lower electronic states, magnetic ones included. The reference is a perfect supercell of 243 atoms with the same length along the line. Forces are under 0.02 eV/Å, with the atoms over 11 Å across the line from the defect held, on a 1×1×2 k-mesh that is shifted by a quarter step. Half-shifted meshes of 2×2×8 and 3×3×8 in the two cells, run from the same moments with no new search, change PBEsol's binding by +0.03 eV, which is added to each method's value. They also decide between places within 0.08 eV.", "search": "At the core the learned potential PET-MAD made 42 relaxations, from unlike sites and from random leaps. DFT relaxed 5 structures: the lowest of those and some sites picked for their strain or bonding. The perfect crystal was searched likewise, with 1 in DFT.", "known_errors": "This kind of calculation narrowly missed its check against measurements. r²SCAN gave 9 of 13 bindings within a factor of 1.5 (median error 18%), while H in Al, N in Fe, O in Ta and Ag in Al were 36 to 70% too weak. Differences between like cases had 13 of 16 signs right, but a median error of 53%, where 50% was allowed. That covers only the hosts Al, Fe, Ni, Cu, Ag, Ta and W. In a test with embedded-atom potentials, this cell bound a vacancy 15% more strongly in Al and 26% more strongly in Cu than a cell over twice as wide. In 5 DFT repeats, a line at least half as long again changed the binding by 0.015 eV (3%) on average. In 11 random cases, a search twice as wide and from another seed changed none by over 0.03 eV (3%). On nine bindings in Al, Cu, Mo and W, eight of them in smaller cells, r²SCAN in VASP differed by 0.012 eV (2%) on average, and by at most 0.035 eV (9%). On 27 in Al, Nb and Ta it differed by 0.029 eV (4%) on average, and most for Fe, whose moments differed too: by 0.12 eV (14%) in Ta, and by 0.23 eV in Nb, where our DFT code found no binding. In 58 tests of r²SCAN, PBEsol and RPBE on small cells, these settings gave forces within 0.5% of those at 600 eV with the default cores.", "binding_energy_eV": {"PBEsol": 0.72, "r²SCAN": 0.7, "RPBE": 0.68}, "agreement": "All find attraction. They span 0.04 eV, or 6% of their mean size.", "by_place": {"about": "PBEsol's binding at each unlike place that it relaxed, on the relaxations' mesh, plus the finer meshes' change of the best place's binding. So the other rows can be 0.1 eV off.", "columns": ["x from the core's middle (Å)", "y", "the clean site's volume (% over the crystal's)", "nearest atoms", "binding (eV)"], "rows": [[-3.4, 1.3, 8.2, "13 Ir at 2.64–3.19 Å", 0.72], [-0.9, 1.3, 5.9, "12 Ir at 2.63–2.98 Å", 0.68], [-3.5, -0.9, -2.1, "11 Ir at 2.57–2.82 Å", 0.13], [-2.8, -3.2, -3.2, "12 Ir at 2.60–2.78 Å", 0.06], [0.2, -12.1, -0.2, "12 Ir at 2.71–2.74 Å", 0.06, "between the dislocations"]]}, "structures_in_PBEsol": {"about": "Of the main states. Atoms are given in Å from the guest, with z along the line, and at the core y normal to {111}. The crystal's nearest neighbours are 2.71 Å apart. A Löwdin charge depends on its basis, and suits only a comparison of the two places.", "clean_core": {"atoms_unlike_the_crystal's_by_common_neighbour_analysis_in_2.71_ang_of_line": {"hcp": 7, "other": 3}}, "at_the_core": {"ang_from_the_core's_middle": 3.6, "side": "away from the extra half-plane (stretched)", "clean_site's_Voronoi_volume_percent_over_the_crystal's": 8.2, "nearest_atoms": "13 Ir at 2.64–3.19 Å", "ang_off_its_site": 0.04, "host_atoms_that_moved_over_0.3_bonds": 0, "Lowdin_charge_e": 1.15, "moment_added_to_the_cell_muB": 0.0, "atoms": ["Mg 0.00 0.00 0.00", "Ir -0.13 -2.30 1.28", "Ir -0.88 2.20 -1.24", "Ir 0.05 0.00 -2.70", "Ir 0.03 0.02 2.71", "Ir -0.13 -2.32 -1.47", "Ir 1.67 2.19 0.15", "Ir -0.89 2.21 1.47", "Ir 2.61 0.02 -1.34", "Ir 2.61 0.03 1.40", "Ir -2.66 0.09 1.38", "Ir -2.67 0.09 -1.35", "Ir 2.08 -2.22 -0.10", "Ir -2.33 -2.17 -0.06", "Ir 1.60 2.16 -2.55", "Ir 1.60 2.16 2.83", "Ir 2.08 -2.24 2.60", "Ir -3.29 2.31 0.08"]}, "in_the_perfect_crystal": {"nearest_atoms": "12 Ir at 2.70–2.73 Å", "ang_off_its_site": 0.0, "host_atoms_that_moved_over_0.3_bonds": 0, "Lowdin_charge_e": 1.16, "moment_added_to_the_cell_muB": 0.0, "atoms": ["Mg 0.00 0.00 0.00", "Ir 0.00 0.00 -2.70", "Ir 0.00 0.00 2.70", "Ir -0.79 2.22 1.36", "Ir 0.79 -2.22 -1.36", "Ir -0.79 2.23 -1.36", "Ir 0.79 -2.23 1.36", "Ir -2.36 0.00 -1.36", "Ir -2.36 0.00 1.36", "Ir 2.36 0.00 1.36", "Ir 2.36 0.00 -1.36", "Ir 1.57 2.23 0.00", "Ir -1.57 -2.23 0.00", "Ir 1.56 2.20 2.70", "Ir -1.56 -2.20 -2.70", "Ir 1.56 2.20 -2.70", "Ir -1.56 -2.20 2.70", "Ir -3.12 2.20 0.00", "Ir 3.12 -2.20 0.00"]}}, "run_times": ["PBEsol relaxation of the host alone in the dipole's cell, with a search for lower electronic states, in our DFT code (630 atoms): 256 s on one H200.", "a search of a defect's sites and shapes, with the learned potential PET-MAD, 2 runs (243 to 630 atoms): 136 to 254 s each on 16 vCPUs (AMD EPYC).", "PBEsol relaxation of the defect in the dipole's cell, with a search for lower electronic states, in our DFT code, 4 runs (630 atoms): 214 to 233 s each on one H100.", "PBEsol relaxation of the defect in the dipole's cell, with a search for lower electronic states, in our DFT code (630 atoms): 209 s on one H200.", "PBEsol single point of the host alone in the dipole's cell, on a finer mesh, in our DFT code, 2 runs (630 atoms): 245 to 369 s each on one H200.", "PBEsol single point of the defect in the dipole's cell, on a finer mesh, in our DFT code, 3 runs (630 atoms): 480 to 946 s each on one H100.", "PBEsol single point of the defect in the dipole's cell, on a finer mesh, in our DFT code, which lacked memory, which ended unfinished: 540 s on 32 vCPUs (AMD EPYC).", "r²SCAN single point of the defect in the dipole's cell, with a search for lower electronic states, in our DFT code (630 atoms): 309 s on one H100.", "r²SCAN single point of the host alone in the dipole's cell, with a search for lower electronic states, in our DFT code (630 atoms): 294 s on one H200.", "RPBE single point of the defect in the dipole's cell, with a search for lower electronic states, in our DFT code (630 atoms): 180 s on one H100.", "RPBE single point of the host alone in the dipole's cell, with a search for lower electronic states, in our DFT code (630 atoms): 198 s on one H200.", "PBEsol relaxation of the host alone in the perfect supercell, with a search for lower electronic states, in our DFT code (243 atoms): 751 s on 16 vCPUs (AMD EPYC).", "PBEsol relaxation of the defect in the perfect supercell, with a search for lower electronic states, in our DFT code (243 atoms): 726 s on 16 vCPUs (AMD EPYC).", "PBEsol single point of the host alone in the perfect supercell, on a finer mesh, in our DFT code (243 atoms): 41 s on one H200.", "PBEsol single point of the defect in the perfect supercell, on a finer mesh, in our DFT code (243 atoms): 42 s on one H200.", "r²SCAN single point of the defect in the perfect supercell, with a search for lower electronic states, in our DFT code (243 atoms): 1,279 s on 16 vCPUs (AMD EPYC).", "r²SCAN single point of the host alone in the perfect supercell, with a search for lower electronic states, in our DFT code (243 atoms): 1,219 s on 16 vCPUs (AMD EPYC).", "RPBE single point of the defect in the perfect supercell, with a search for lower electronic states, in our DFT code (243 atoms): 613 s on 16 vCPUs (AMD EPYC).", "RPBE single point of the host alone in the perfect supercell, with a search for lower electronic states, in our DFT code (243 atoms): 890 s on 16 vCPUs (AMD EPYC)."]}